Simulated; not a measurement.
{"reaction": "Hf(MeCp)2(CH3)2 + SiF(OH)(OSiH3)2 → Hf(OSiF(OSiH3)2)(MeCp)(CH3)2 + MeCpH", "site": "SiF(OH)(OSiH3)2 stands for a silanol beside a fluoride. The surface is silica.", "what": "Exchange. It breaks Hf–C and H–O, and makes Hf–O and H–C.", "abbreviations": {"MeCpH": "1-methylcyclopentadiene, C6H8", "MeCp": "methylcyclopentadienyl, C6H7"}, "about": "In area-selective deposition, unwanted growth often starts at a few sites or flaws of the surface that should stay bare. This is one first reaction at such a site, of a precursor, a fragment of one, an inhibitor, a co-reactant or a by-product. The second reactant is a small molecule that stands for one site of a surface, and its other groups only cap the bonds that would go on into the solid. It's free in the gas, so it lacks the solid's stiffness, crowding and neighbouring sites, and a cap that bends round and binds can set a value or a trend. Each molecule is taken as a monomer, though some dimerise, as many of Al's do. The entropies and rates are those of two free molecules, so they don't give a chance of sticking to a surface. The reaction was listed by rule, so the same pair may react faster in another way, and its molecules may never have been made. A complex may be held by a cap, and needn't be the lowest. Formulas show which atoms were joined at the start, and no multiple bonds.", "method": {"program": "PySCF 2.15.1, in Gaussian basis sets with density fitting. Elements beyond Kr have scalar-relativistic core potentials, and lighter ones no relativity.", "search": "The learned potential OrbMol-v2 searched each molecule's shapes, conformers and spins. It sought the path from random guesses with the bonds half made, and by drawing the free molecules together, and followed each saddle down on both sides. Isomers of one complex are taken to interconvert freely.", "structures": "The lowest few forms of each molecule and the lowest path's saddles were relaxed in ωB97X-D3(BJ), in def2-TZVP with def2-SVP on C and H. So were that path's intermediates, and the reactants' complex and the deepest one where the potential binds them by over 34 kJ/mol, in one whole spin. That functional also gave the harmonic vibrations (by finite differences), the dipoles, the Mayer bond orders and the Hirshfeld charges, whose free atoms are spherical, spin-restricted Hartree–Fock ones.", "energies": "Single points on those structures in def2-TZVPD, with no counterpoise correction. ωB97M-V is the main method, and each molecule has the spin that is lowest in it. Open shells are unrestricted, and so is a singlet saddle, pair's complex or molecule with a partly filled d shell, where ωB97X-D3(BJ) finds that lower. Those states were tested for stability only in that functional, from which the others start. The d⁰ molecules of Cr, Ru and Os were tested too, unless a doubt says otherwise, but are taken as open shells only where all four functionals prefer that by 8 kJ/mol or more, since exact exchange favours it. Other singlet molecules are restricted and untested. r²SCAN has no exact exchange, and usually puts barriers too low. Spin–orbit coupling is left out, but for the levels of free O, OH and halogen atoms, which are from separate first-order PBE0 runs in our DFT code.", "thermal_terms": "Ideal gases at 1 bar, of rigid rotors with unscaled harmonic vibrations, each in one conformer. The entropy of modes under about 100 cm⁻¹ is damped by Grimme's formula. All the methods share these terms.", "rates": "Transition-state theory from the free reactants over each saddle, with Eckart's tunnelling. That is in series with their meeting, as hard spheres 5 Å across, and with the products' parting, by detailed balance with such a meeting (or for a single product, with its falling apart at kT/h). They're forward rates, in the limit of high pressure, with any complex in a steady state. An error of 10 kJ/mol changes one eightfold at 300 °C. The shared entropies' error can be tenfold too, and isn't in the spread."}, "known_errors": ["Against measurements on small molecules, ωB97M-V missed three of our five marks. Its reaction enthalpies are off by 7 kJ/mol on average (8%) in 27 cases with no transition metal, which passed, and by 20 (24%) in 14 with one, which missed. Its 16 rates of abstraction are off threefold on average, which passed. Its 12 other rates are off twentyfold, and their changes between like cases by 106%, which missed. The worst are its only two of transition metals: Ti(NMe2)4 with NH3 is ten million times too slow, for no known reason, and Fe(CO)4 with H2, which changes spin, 20,000 times too fast. Its 20 activation energies are off by 7 kJ/mol (42%), which missed. In that order CCSD(T), which lacks that Ti case, is off by 6%, 16%, elevenfold, eightfold and 21%. Four more cases have no calculated rate. Nearly all the rates are of silanes and germanes, and none is of Mo, W, Ru, Rh or Ir, nor of an exchange between centres, a silylation, an addition to an oxo or a transfer of O.", "In 47 random cases with a rate, most of them small, a separate search from other random starts gave one over ten times higher in 1 (2%), by 300,000 times, and over ten times lower in 2.", "DFT refines only the potential's lowest saddle for a stage, unless that fails. ", "No site's model was checked against a measurement on a surface. So a small difference between two sites may be chance."], "molecules": {"Hf(MeCp)2(CH3)2": {"spin": "singlet", "reacting_bonds": ["Hf–C 2.49 Å, order 0.36; summed over that group's 5 donor atoms, 1.62"], "charges_e": ["Hf +0.53"], "dipole_D": 1.94, "symmetry_number": 2}, "SiF(OH)(OSiH3)2": {"spin": "singlet", "reacting_bonds": ["H–O 0.96 Å, order 0.93"], "dipole_D": 1.27, "symmetry_number": 1}, "Hf(OSiF(OSiH3)2)(MeCp)(CH3)2": {"spin": "singlet", "reacting_bonds": ["Hf–O 1.97 Å, order 0.87"], "charges_e": ["Hf +0.68"], "dipole_D": 2.07, "symmetry_number": 1}, "MeCpH": {"spin": "singlet", "reacting_bonds": ["H–C 1.11 Å, order 0.92"], "dipole_D": 0.74, "symmetry_number": 1}}, "reaction_enthalpy_at_298_K_kJ_mol": {"ωB97M-V": -16.0, "PW6B95-D3(BJ)": -11.3, "PBE0-D3(BJ)": -18.4, "r²SCAN-D4": -24.3, "range": "13.0 kJ/mol, 74% of their mean size", "signs": "agree"}, "of_which_zero_point_kJ_mol": -7.2, "reaction_entropy_at_298_K_J_mol_K": 19.6, "ωB97M-V_reaction_free_energy_at_1_bar_kJ_mol": {"100 °C": -22.5, "200 °C": -23.0, "300 °C": -23.2, "400 °C": -23.2}, "paths": [{"whole_spin": "singlet", "tries": 224, "path": "The lowest found. A lower one may exist.", "stages": [{"saddle_between": "the reactants' complex and the products' complex, by descents on the potential, whose saddle is like this one", "imaginary_mode_cm-1": "1226i", "enthalpy_over_the_free_reactants_at_298_K_kJ_mol": {"ωB97M-V": 48.4, "PW6B95-D3(BJ)": 50.1, "PBE0-D3(BJ)": 40.1, "r²SCAN-D4": 33.4, "range": "16.7 kJ/mol, 39% of their mean size", "signs": "agree"}, "of_which_zero_point_kJ_mol": -9.9, "entropy_at_298_K_J_mol_K": -225.3, "parting": ["Hf–C 2.59 Å, order 0.41; summed over that group's 5 donor atoms, 0.74", "H–O 1.22 Å, order 0.37"], "forming": ["Hf–O 2.16 Å, order 0.47", "H–C 1.41 Å, order 0.47"], "charge_on_the_first_reactants_atoms_e": 0.1, "structure_Å": "Hf 0.00 0.00 0.00; C -0.76 -2.11 0.21; H -1.60 -2.45 -0.42; H 0.08 -2.80 0.02; H -1.05 -2.27 1.27; C 1.60 -0.58 1.49; H 2.15 -1.46 1.11; H 2.35 0.18 1.74; H 1.11 -0.89 2.43; C -2.95 1.79 3.38; H -3.80 1.32 2.87; H -2.60 1.11 4.17; H -3.33 2.71 3.87; C -1.84 2.12 2.42; C -0.53 1.68 2.45; H -0.09 1.04 3.22; C 0.17 2.23 1.30; H 1.24 2.18 1.13; C -0.73 3.03 0.59; H -0.51 3.61 -0.31; C -2.02 2.91 1.21; H -2.89 3.51 0.98; C -1.27 1.60 -2.89; H -2.14 0.94 -2.99; H -1.54 2.42 -2.21; H -1.04 2.03 -3.88; C -0.08 0.83 -2.37; C 1.09 1.37 -1.78; H 1.27 2.43 -1.59; C 1.98 0.31 -1.48; H 2.96 0.40 -1.01; C 1.36 -0.90 -1.88; H 1.77 -1.90 -1.75; C 0.09 -0.58 -2.42; H -0.64 -1.29 -2.80; O -2.08 0.58 0.01; H -2.18 1.69 0.51; Si -3.48 -0.18 -0.26; F -4.59 0.97 -0.33; O -3.91 -1.19 0.92; Si -3.59 -1.78 2.41; H -4.73 -1.44 3.30; H -3.45 -3.26 2.32; H -2.35 -1.19 2.96; O -3.48 -0.94 -1.68; Si -3.75 -2.44 -2.31; H -2.55 -2.85 -3.08; H -4.92 -2.36 -3.22; H -4.01 -3.41 -1.23"}], "lowest_complexes_found": [{"what": "the reactants' complex", "enthalpy_over_the_free_reactants_at_298_K_kJ_mol": {"ωB97M-V": -34.3, "PW6B95-D3(BJ)": -35.5, "PBE0-D3(BJ)": -34.2, "r²SCAN-D4": -32.6, "range": "2.9 kJ/mol, 8% of their mean size", "signs": "agree"}, "entropy_at_298_K_J_mol_K": -199.3, "parting": ["Hf–C 2.48 Å, order 0.35; summed over that group's 5 donor atoms, 1.53", "H–O 0.97 Å, order 0.91"], "forming": ["Hf–O 5.38 Å, order 0.00", "H–C 2.41 Å, order 0.02"], "charge_on_the_first_reactants_atoms_e": 0.1}]}], "rates": {"°C": [100, 200, 300, 400], "log10_rate_constant_cm3_per_molecule_and_s": {"ωB97M-V": [-24.6, -23.2, -22.2, -21.5], "PW6B95-D3(BJ)": [-24.8, -23.4, -22.4, -21.7], "PBE0-D3(BJ)": [-23.4, -22.3, -21.5, -20.9], "r²SCAN-D4": [-22.5, -21.5, -20.9, -20.4], "range": [2.3, 1.9, 1.5, 1.3]}, "ωB97M-V_log10_chance_per_collision": [-14.9, -13.6, -12.7, -12.0], "ωB97M-V_limited_at_300_°C_by": "a saddle", "ωB97M-V_tunnelling_factor_at_the_highest_saddle": [2.9, 1.9, 1.5, 1.4]}, "doubts": ["Some of these results are doubtful; see the notes after them."], "notes_on_the_results": {"doubts": ["On the potential the singlet saddle's descent towards the reactants stops in a strained form, about 42 kJ/mol over them. The way between the two wasn't sought, so the barrier may be higher."]}, "run_times": ["search over shapes, conformers and spins, with the learned potential OrbMol-v2, 2 runs (35 atoms): 242 to 327 s each on 16 vCPUs (AMD EPYC).", "ωB97X-D3(BJ) relaxations and vibrations, and single points in four functionals, in PySCF (35 atoms): 4,568 s on 16 vCPUs (AMD EPYC).", "search over shapes, conformers and spins, with the learned potential OrbMol-v2, 2 runs (14 atoms): 27 to 97 s each on 4 vCPUs (AMD EPYC).", "ωB97X-D3(BJ) relaxations and vibrations, and single points in four functionals, in PySCF (14 atoms): 922 s on 8 vCPUs (AMD EPYC).", "ωB97X-D3(BJ) relaxations and vibrations, and single points in four functionals, in PySCF (35 atoms): 6,630 s on 32 vCPUs (AMD EPYC).", "ωB97X-D3(BJ) relaxations and vibrations, and single points in four functionals, in PySCF (14 atoms): 354 s on 4 vCPUs (AMD EPYC).", "search for a reaction's path, with the learned potential OrbMol-v2 (49 atoms): 3,793 s on 16 vCPUs (AMD EPYC).", "ωB97X-D3(BJ) saddle search and vibrations, and single points in four functionals, in PySCF (49 atoms): 28,833 s on 32 vCPUs (AMD EPYC).", "ωB97X-D3(BJ) relaxation of a complex, its vibrations, and single points in four functionals, in PySCF (49 atoms): 43,378 s on 32 vCPUs (AMD EPYC).", "search for a reaction's path, with the learned potential OrbMol-v2 (49 atoms): 2,629 s on 32 vCPUs (AMD EPYC)."]}